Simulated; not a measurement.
{"material": "P6₃/mmc Ti₂AlC(0001) on P6₃mc ZnO(10-10)", "family": "metals on semiconductors and insulators", "design": {"substrate": "ZnO", "film": "Ti2AlC", "fit": 1}, "method": "One abrupt interface between two stoichiometric slabs in vacuum, at 0 K, with the film strained to the substrate. Indices are on the axes of each space group's standard setting. Each crystal was relaxed beforehand in r²SCAN+rVV10 in VASP. The learned potential PET-MAD ranked its faces and endings, and with D3 chose the arrangement, and but for magnetic metals and some other magnets set the film's thinning and inner displacements and each slab's far face, which DFT holds as they are. r²SCAN+rVV10 in our DFT code (PAW, 480 eV, dipole correction) relaxed up to 6 Å on each side of the interface, and the same atoms of each slab alone, for up to three pairs of endings. The values are those of the pair with the highest work of separation less the cost of its two cuts, which is the potential's less what the bare slabs gain in DFT. Band edges are those of the unstrained bulk crystals in HSE06, plus any spin–orbit shift from r²SCAN in VASP, lined up by the atoms' potentials in each slab's middle, and followed to the interface along any field there.", "check_against_measurements": {"summary": "The barriers were compared with published measurements on 249 pairs, whatever face was measured and with a pair's two barriers related by its measured gap, and were 0.45 eV off for electrons and 0.53 for holes (root mean square), with the largest misses on wide gaps. Their differences between two substrates under one metal beat predicting none, though for electrons only narrowly without the gaps of over 5 eV, but those between two metals on one substrate didn't: they were 0.44 eV off against 0.38, though 70% of those measured at 0.2 eV or more had the right sign. The works were compared with those of 62 pairs, mostly from liquid drops on ceramics or glass and then raised by 28% (the median by which the solid metals' calculated surface energies exceed their liquids' measured surface tensions), and were 0.76 J/m² too high on average, most of all on nitrides, SiC and diamond, and their differences were worse than predicting none (1.04 against 0.54 J/m²). The dipole is unchecked. Where two metals' barriers were calculated to differ by 0.65 eV or more, the measured difference was typically a third of that, so a ranking of metals is the calculation's, and may not hold in real contacts. The 25 electron barriers that were calculated at 0.6 eV or less, with 1.5 eV or more for holes, were 0.5 eV too low on average. About a fifth of the library was added after this comparison: most of its magnets, ordered alloys and semimetals, every crystal of over 24 atoms, and those with Pr, Nd or a noble gas. Eleven electron barriers with those metals, seven of them Cr's, were then 0.77 eV off, or 0.43 without Cr on BN, which was 2.2 eV too low. Three more were stopped unfinished.", "properties": {"electron barrier": {"bar": "missed, with an error in a change of substrate of 0.63 eV, against a bar of 0.40 and 1.31 for predicting no change", "least_change_taken_as_resolved": "0.65 eV"}, "hole barrier": {"bar": "missed, with an error in a change of substrate of 0.80 eV, against a bar of 0.40 and 1.71 for predicting no change", "least_change_taken_as_resolved": "0.8 eV"}}, "failed": {"a barrier's change between two metals on one substrate": "an error of 0.44 eV, against a bar of 0.40 and 0.38 for predicting no change", "work of separation": "an error in a change of 1.04 J/m², against a bar of 0.45 and 0.54 for predicting no change"}}, "known_limit": "Against measurements of liquid metals on crystals with a gap, this method's works of separation did worse than predicting no change. They are those of ideal, clean faces, and can be many times the measured ones, above all on diamond, SiC and nitrides.", "warnings": ["Nothing tests how far the two crystals would react in time, or whether this interface could be grown. Other faces, endings or oxygen contents can give very different values."], "caution": "Some of these results are doubtful; see the notes after them.", "substrate": {"formula": "ZnO", "space_group": "P6_3mc", "lattice_lengths_A": [3.232, 3.232, 5.202], "face": "(10-10)", "cells_in_the_ending": 1, "outer_planes_before_relaxing": "ZnO, ZnO at 0.9 Å, ZnO at 2.8 Å", "on_the_relaxed_bare_face": "each element's outermost atom lies at a depth of 0.0 Å for O and 0.3 Å for Zn", "hse06_gap_eV": 2.52, "r2scan_rvv10_gap_without_spin_orbit_coupling_eV": 1.19, "spin_orbit_coupling_included": true, "bare_ionisation_energy_eV": 7.07, "bare_electron_affinity_eV": 4.55}, "film": {"formula": "Ti2AlC", "space_group": "P6_3/mmc", "lattice_lengths_A": [3.052, 3.052, 13.682], "face": "(0001)", "cells_in_the_ending": 1, "outer_planes_before_relaxing": "Ti, C at 1.1 Å, Ti at 2.3 Å", "on_the_relaxed_bare_face": "each element's outermost atom lies at a depth of 0.0 Å for Ti, 1.1 Å for C and 4.5 Å for Al", "note": "The lattice lengths are the unstrained crystal's, and the bare levels the strained film's.", "bare_work_function_eV": 4.79}, "fit": "10 cells of Ti₂AlC(0001) on 5 of ZnO(10-10), with [14-50] along [2-423], in 84.1 Å² and 240 atoms; the film is strained by +4.5% and −0.2% in the plane and −0.9% along its normal", "values": {"electron_barrier_eV": 0.02, "hole_barrier_eV": 2.5, "work_of_separation_J_per_m2": 3.59, "shortest_distance_across_A": 2.04, "interface_dipole_eV": 0.22}, "standard_errors": {"electron_barrier_eV": 0.2, "hole_barrier_eV": 0.2, "interface_dipole_eV": 0.2}, "definitions": {"electron_barrier_eV": "The substrate's conduction edge less the Fermi level.", "hole_barrier_eV": "The Fermi level less the substrate's valence edge.", "work_of_separation_J_per_m2": "The energy to part the interface into two relaxed slabs, with the film still strained.", "shortest_distance_across_A": "The shortest distance between an atom of the substrate and one of the film.", "interface_dipole_eV": "How far joining raises the film's levels against the substrate's, from where a common vacuum level puts them.", "standard_errors": "Rough allowances for tied endings, a field in a slab, charge in r²SCAN's bands or a semimetal's gap on the k-mesh. They aren't statistical, and leave out the method's own error."}, "search": ["the learned potential PET-MAD, with D3's dispersion, relaxed 32 placings of 2 pairs of endings, and has a work of separation of 3.85 J/m² for this one", "ZnO ends, before relaxing and in one cell of its face, in ZnO, ZnO at 0.9 Å, ZnO at 2.8 Å", "Ti₂AlC ends, before relaxing and in one cell of its face, in Ti, C at 1.1 Å, Ti at 2.3 Å"], "other_endings": [], "bonding": "shortest distance across 2.04 Å (Ti–O, the film's atom first); contacts within 1.17 times their covalent radii and 0.7 Å of both atoms' shortest: Ti–O 15.5 per nm² at 2.04–2.18 Å, Ti–Zn 8.3 per nm² at 2.58–2.78 Å", "structure": {"cell_A": [[-6.464, 5.202, 0.0], [-3.232, -10.404, 0.0], [0.0, 0.0, 48.0]], "symbols": "Zn O Zn O Zn O Zn O Zn O Zn O Zn O Zn O Zn O Zn O Zn O Zn O Zn O Zn O Zn O Zn O Zn O Zn O Zn O Zn O Zn O Zn O Zn O Zn O Zn O Zn O Zn O Zn O Zn O Zn O Zn O Zn O Zn O Zn O Zn O Zn O Zn O Zn O Zn O Zn O Zn O Zn O Zn O Zn O Zn O Zn O Zn O Zn O Zn O Zn O Zn O Zn O Zn O Zn O Zn O Zn O Zn O Zn O Zn O Zn O Zn O Zn O Zn O Zn O Zn O Zn O Zn O Zn O Zn O Zn O Zn O Zn O Zn O Zn O Zn O Zn O Zn O Zn O Zn O Zn O Al Ti C Ti Al Ti C Ti Al Ti C Ti Al Ti C Ti Al Ti C Ti Al Ti C Ti Al Ti C Ti Al Ti C Ti Al Ti C Ti Al Ti C Ti Al Ti C Ti Al Ti C Ti Al Ti C Ti Al Ti C Ti Al Ti C Ti Al Ti C Ti Al Ti C Ti Al Ti C Ti Al Ti C Ti Al Ti C Ti", "substrate_atoms": 160, "positions_from_the_learned_potential_A": [[-4.86, -5.38, 7.41], [-4.85, -1.99, 7.09], [-3.23, -2.59, 7.89], [-3.24, -4.56, 8.02], [-3.23, -5.21, 9.92], [-3.23, -1.97, 9.85], [-4.85, -2.58, 10.76], [-4.85, -4.56, 10.8], [-4.85, -5.2, 12.65], [-4.85, -1.97, 12.65], [-3.23, -2.6, 13.58], [-3.23, -4.57, 13.58], [-3.23, -5.2, 15.45], [-3.23, -1.97, 15.45], [-4.85, -2.6, 16.38], [-4.85, -4.57, 16.38], [-4.85, -5.2, 18.25], [-4.85, -1.97, 18.25], [-3.23, -2.6, 19.18], [-3.23, -4.57, 19.18], [-3.23, -5.2, 21.05], [-3.23, -1.97, 21.05], [-4.85, -2.6, 21.98], [-4.85, -4.57, 21.98], [-4.75, -5.14, 23.88], [-4.86, -1.96, 23.81], [-6.51, -2.46, 24.7], [-6.38, -4.45, 24.83], [-2.31, -5.7, 26.46], [-3.99, -1.63, 26.46], [-5.77, -1.37, 27.62], [-5.35, -4.63, 28.46], [-4.86, -0.17, 7.41], [-4.85, 3.22, 7.09], [-6.47, -7.8, 7.89], [-3.24, 0.64, 8.02], [-3.23, -0.01, 9.92], [-6.47, -7.17, 9.85], [-4.85, 2.62, 10.76], [-4.85, 0.64, 10.8], [-4.85, 0.0, 12.65], [-4.85, 3.23, 12.65], [-6.46, -7.8, 13.58], [-3.23, 0.63, 13.58], [-3.23, 0.0, 15.45], [-6.46, -7.18, 15.45], [-4.85, 2.6, 16.38], [-4.85, 0.63, 16.38], [-4.85, 0.0, 18.25], [-4.85, 3.23, 18.25], [-6.46, -7.8, 19.18], [-3.23, 0.63, 19.18], [-3.23, 0.0, 21.05], [-6.46, -7.18, 21.05], [-4.85, 2.6, 21.98], [-4.85, 0.63, 21.98], [-4.89, 0.03, 23.86], [-4.82, 3.3, 23.8], [-6.45, 2.55, 24.61], [-6.46, 0.64, 24.81], [-3.52, 0.27, 26.61], [-6.21, -6.97, 26.51], [-4.58, 3.35, 27.62], [-3.63, 0.57, 28.51], [-8.09, -0.17, 7.41], [-1.62, -1.99, 7.09], [-6.47, 2.61, 7.89], [-6.47, 0.64, 8.02], [-6.47, -0.01, 9.92], [-6.47, 3.23, 9.85], [-1.62, -2.58, 10.76], [-1.62, -4.56, 10.8], [-1.62, -5.2, 12.65], [-1.62, -1.97, 12.65], [-6.46, 2.6, 13.58], [-6.46, 0.63, 13.58], [-6.46, 0.0, 15.45], [-6.46, 3.23, 15.45], [-1.62, -2.6, 16.38], [-1.62, -4.57, 16.38], [-1.62, -5.2, 18.25], [-1.62, -1.97, 18.25], [-6.46, 2.6, 19.18], [-6.46, 0.63, 19.18], [-6.46, 0.0, 21.05], [-6.46, 3.23, 21.05], [-1.62, -2.6, 21.98], [-1.62, -4.57, 21.98], [-8.03, 0.04, 23.83], [-1.71, -2.0, 23.89], [-3.32, -2.62, 24.82], [-3.14, -4.61, 25.03], [-6.67, 1.59, 27.56], [-6.2, 3.1, 26.45], [-2.97, -2.57, 27.73], [-2.45, -5.61, 28.53], [-1.62, -0.17, 7.41], [-4.85, -7.19, 7.09], [-3.23, -7.8, 7.89], [-3.24, -9.76, 8.02], [-6.47, 5.19, 9.92], [-3.23, -7.17, 9.85], [-4.85, -7.78, 10.76], [-1.62, 0.64, 10.8], [-1.62, 0.0, 12.65], [-4.85, -7.18, 12.65], [-3.23, -7.8, 13.58], [-3.23, -9.78, 13.58], [-3.23, -10.4, 15.45], [-3.23, -7.18, 15.45], [-4.85, -7.8, 16.38], [-1.62, 0.63, 16.38], [-1.62, 0.0, 18.25], [-4.85, -7.18, 18.25], [-3.23, -7.8, 19.18], [-3.23, -9.78, 19.18], [-3.23, -10.4, 21.05], [-3.23, -7.18, 21.05], [-4.85, -7.8, 21.98], [-1.62, 0.63, 21.98], [-1.68, -0.03, 23.82], [-4.83, -7.11, 23.8], [-6.45, -7.68, 24.71], [-3.24, 0.75, 24.83], [-0.15, -0.2, 26.58], [-3.25, -7.47, 26.54], [-4.75, -7.57, 27.69], [-0.89, -0.38, 28.46], [-8.09, -5.38, 7.41], [-8.08, -1.99, 7.09], [-6.47, -2.59, 7.89], [-6.47, -4.56, 8.02], [-6.47, -5.21, 9.92], [-6.47, -1.97, 9.85], [-8.08, -2.58, 10.76], [-8.08, -4.56, 10.8], [-8.08, -5.2, 12.65], [-8.08, -1.97, 12.65], [-6.46, -2.6, 13.58], [-6.46, -4.57, 13.58], [-6.46, -5.2, 15.45], [-6.46, -1.97, 15.45], [-8.08, -2.6, 16.38], [-8.08, -4.57, 16.38], [-8.08, -5.2, 18.25], [-8.08, -1.97, 18.25], [-6.46, -2.6, 19.18], [-6.46, -4.57, 19.18], [-6.46, -5.2, 21.05], [-6.46, -1.97, 21.05], [-8.08, -2.6, 21.98], [-8.08, -4.57, 21.98], [-8.03, -5.14, 23.86], [-8.17, -1.94, 23.79], [-3.28, -7.9, 24.65], [-3.29, -9.88, 24.81], [-6.21, -4.98, 26.67], [-7.14, -1.77, 26.39], [-8.17, -2.98, 27.59], [-8.1, -4.97, 27.54], [-3.69, 0.64, 40.91], [-1.95, 0.98, 38.7], [-3.13, 2.37, 37.56], [-3.67, 0.64, 36.43], [-1.93, 0.99, 34.2], [-3.65, 0.63, 32.01], [-3.13, 2.36, 30.86], [-1.95, 0.91, 29.67], [-0.78, -0.41, 40.91], [-8.74, -5.26, 38.7], [-3.46, -9.07, 37.56], [-0.76, -0.4, 36.43], [-8.72, -5.26, 34.2], [-0.73, -0.4, 31.97], [-3.45, -9.07, 30.81], [-8.82, -5.24, 29.56], [-3.04, -2.49, 40.91], [-1.3, -2.14, 38.7], [-2.49, -0.75, 37.56], [-3.02, -2.49, 36.43], [-1.28, -2.13, 34.2], [-3.02, -2.51, 31.95], [-2.48, -0.76, 30.89], [-1.28, -2.02, 29.69], [-5.31, -4.57, 40.91], [-3.57, -4.22, 38.7], [-4.75, -2.83, 37.56], [-5.28, -4.57, 36.43], [-3.55, -4.22, 34.2], [-5.29, -4.56, 32.0], [-4.74, -2.84, 30.84], [-3.57, -4.33, 29.67], [-7.57, -6.65, 40.91], [-5.83, -6.3, 38.7], [-7.01, -4.91, 37.56], [-7.55, -6.65, 36.43], [-5.81, -6.3, 34.2], [-7.56, -6.64, 31.94], [-7.04, -4.91, 30.82], [-5.84, -6.21, 29.72], [-6.6, 1.68, 40.91], [-4.86, 2.02, 38.7], [-6.04, 3.41, 37.56], [-6.58, 1.68, 36.43], [-4.84, 2.03, 34.2], [-6.58, 1.68, 31.94], [-6.03, 3.41, 30.8], [-4.76, 1.88, 29.73], [-2.4, -5.61, 40.91], [-7.12, -0.06, 38.7], [-1.84, -3.87, 37.56], [-2.38, -5.61, 36.43], [-7.1, -0.05, 34.2], [-2.37, -5.59, 32.01], [-1.85, -3.87, 30.82], [-7.23, -0.07, 29.67], [-4.66, -7.69, 40.91], [-2.92, -7.34, 38.7], [-4.1, -5.95, 37.56], [-4.64, -7.69, 36.43], [-2.9, -7.34, 34.2], [-4.64, -7.71, 31.96], [-4.13, -5.95, 30.89], [-2.91, -7.21, 29.73], [-5.95, -1.45, 40.91], [-4.21, -1.1, 38.7], [-5.39, 0.29, 37.56], [-5.93, -1.44, 36.43], [-4.19, -1.09, 34.2], [-5.94, -1.46, 31.96], [-5.41, 0.27, 30.87], [-4.21, -0.99, 29.75], [-8.22, -3.53, 40.91], [-6.48, -3.18, 38.7], [-7.66, -1.79, 37.56], [-8.19, -3.53, 36.43], [-6.46, -3.18, 34.2], [-8.19, -3.52, 31.93], [-7.66, -1.79, 30.85], [-6.38, -3.27, 29.69]], "relaxed_positions_A": [[-4.86, -5.38, 7.41], [-4.85, -1.99, 7.09], [-3.23, -2.59, 7.89], [-3.24, -4.56, 8.02], [-3.23, -5.21, 9.92], [-3.23, -1.97, 9.85], [-4.85, -2.58, 10.76], [-4.85, -4.56, 10.8], [-4.85, -5.2, 12.65], [-4.85, -1.97, 12.65], [-3.23, -2.6, 13.58], [-3.23, -4.57, 13.58], [-3.23, -5.2, 15.45], [-3.23, -1.97, 15.45], [-4.85, -2.6, 16.38], [-4.85, -4.57, 16.38], [-4.85, -5.2, 18.25], [-4.85, -1.97, 18.25], [-3.23, -2.6, 19.18], [-3.23, -4.57, 19.18], [-3.23, -5.2, 21.05], [-3.23, -1.97, 21.05], [-4.85, -2.6, 21.98], [-4.85, -4.57, 21.98], [-4.76, -5.15, 23.9], [-4.86, -1.97, 23.81], [-6.51, -2.46, 24.72], [-6.38, -4.46, 24.85], [-2.34, -5.73, 26.51], [-3.97, -1.65, 26.44], [-5.78, -1.37, 27.62], [-5.36, -4.6, 28.49], [-4.86, -0.17, 7.41], [-4.85, 3.22, 7.09], [-6.47, -7.8, 7.89], [-3.24, 0.64, 8.02], [-3.23, -0.01, 9.92], [-6.47, -7.17, 9.85], [-4.85, 2.62, 10.76], [-4.85, 0.64, 10.8], [-4.85, 0.0, 12.65], [-4.85, 3.23, 12.65], [-6.46, -7.8, 13.58], [-3.23, 0.63, 13.58], [-3.23, 0.0, 15.45], [-6.46, -7.18, 15.45], [-4.85, 2.6, 16.38], [-4.85, 0.63, 16.38], [-4.85, 0.0, 18.25], [-4.85, 3.23, 18.25], [-6.46, -7.8, 19.18], [-3.23, 0.63, 19.18], [-3.23, 0.0, 21.05], [-6.46, -7.18, 21.05], [-4.85, 2.6, 21.98], [-4.85, 0.63, 21.98], [-4.88, 0.01, 23.87], [-4.81, 3.3, 23.79], [-6.45, 2.55, 24.59], [-6.46, 0.63, 24.76], [-3.53, 0.25, 26.65], [-6.2, -6.96, 26.49], [-4.56, 3.36, 27.63], [-3.63, 0.6, 28.52], [-8.09, -0.17, 7.41], [-1.62, -1.99, 7.09], [-6.47, 2.61, 7.89], [-6.47, 0.64, 8.02], [-6.47, -0.01, 9.92], [-6.47, 3.23, 9.85], [-1.62, -2.58, 10.76], [-1.62, -4.56, 10.8], [-1.62, -5.2, 12.65], [-1.62, -1.97, 12.65], [-6.46, 2.6, 13.58], [-6.46, 0.63, 13.58], [-6.46, 0.0, 15.45], [-6.46, 3.23, 15.45], [-1.62, -2.6, 16.38], [-1.62, -4.57, 16.38], [-1.62, -5.2, 18.25], [-1.62, -1.97, 18.25], [-6.46, 2.6, 19.18], [-6.46, 0.63, 19.18], [-6.46, 0.0, 21.05], [-6.46, 3.23, 21.05], [-1.62, -2.6, 21.98], [-1.62, -4.57, 21.98], [-8.04, 0.02, 23.84], [-1.71, -1.99, 23.87], [-3.32, -2.63, 24.82], [-3.14, -4.62, 25.04], [-6.7, 1.68, 27.59], [-6.19, 3.1, 26.42], [-2.97, -2.54, 27.75], [-2.43, -5.56, 28.54], [-1.62, -0.17, 7.41], [-4.85, -7.19, 7.09], [-3.23, -7.8, 7.89], [-3.24, -9.76, 8.02], [-6.47, 5.19, 9.92], [-3.23, -7.17, 9.85], [-4.85, -7.78, 10.76], [-1.62, 0.64, 10.8], [-1.62, 0.0, 12.65], [-4.85, -7.18, 12.65], [-3.23, -7.8, 13.58], [-3.23, -9.78, 13.58], [-3.23, -10.4, 15.45], [-3.23, -7.18, 15.45], [-4.85, -7.8, 16.38], [-1.62, 0.63, 16.38], [-1.62, 0.0, 18.25], [-4.85, -7.18, 18.25], [-3.23, -7.8, 19.18], [-3.23, -9.78, 19.18], [-3.23, -10.4, 21.05], [-3.23, -7.18, 21.05], [-4.85, -7.8, 21.98], [-1.62, 0.63, 21.98], [-1.68, -0.03, 23.83], [-4.82, -7.11, 23.79], [-6.44, -7.68, 24.72], [-3.24, 0.73, 24.85], [-0.13, -0.19, 26.61], [-3.27, -7.5, 26.54], [-4.77, -7.58, 27.69], [-0.88, -0.36, 28.5], [-8.09, -5.38, 7.41], [-8.08, -1.99, 7.09], [-6.47, -2.59, 7.89], [-6.47, -4.56, 8.02], [-6.47, -5.21, 9.92], [-6.47, -1.97, 9.85], [-8.08, -2.58, 10.76], [-8.08, -4.56, 10.8], [-8.08, -5.2, 12.65], [-8.08, -1.97, 12.65], [-6.46, -2.6, 13.58], [-6.46, -4.57, 13.58], [-6.46, -5.2, 15.45], [-6.46, -1.97, 15.45], [-8.08, -2.6, 16.38], [-8.08, -4.57, 16.38], [-8.08, -5.2, 18.25], [-8.08, -1.97, 18.25], [-6.46, -2.6, 19.18], [-6.46, -4.57, 19.18], [-6.46, -5.2, 21.05], [-6.46, -1.97, 21.05], [-8.08, -2.6, 21.98], [-8.08, -4.57, 21.98], [-8.03, -5.14, 23.88], [-8.17, -1.96, 23.78], [-3.28, -7.91, 24.67], [-3.29, -9.89, 24.8], [-6.21, -4.98, 26.71], [-7.15, -1.75, 26.39], [-8.18, -2.98, 27.62], [-8.1, -4.98, 27.54], [-3.67, 0.66, 40.97], [-1.93, 1.01, 38.76], [-3.11, 2.39, 37.61], [-3.64, 0.66, 36.48], [-1.91, 1.01, 34.26], [-3.65, 0.66, 32.06], [-3.13, 2.38, 30.88], [-1.95, 0.93, 29.71], [-0.76, -0.38, 40.97], [-8.71, -5.24, 38.76], [-3.43, -9.05, 37.61], [-0.74, -0.38, 36.48], [-8.69, -5.23, 34.26], [-0.73, -0.37, 32.02], [-3.45, -9.05, 30.84], [-8.81, -5.21, 29.58], [-3.02, -2.46, 40.97], [-1.28, -2.12, 38.76], [-2.46, -0.73, 37.61], [-3.0, -2.46, 36.48], [-1.26, -2.11, 34.26], [-3.02, -2.49, 31.99], [-2.47, -0.73, 30.91], [-1.27, -2.0, 29.73], [-5.28, -4.54, 40.97], [-3.54, -4.2, 38.76], [-4.72, -2.81, 37.61], [-5.26, -4.54, 36.48], [-3.52, -4.19, 34.26], [-5.28, -4.53, 32.04], [-4.74, -2.82, 30.86], [-3.58, -4.31, 29.71], [-7.55, -6.62, 40.97], [-5.81, -6.28, 38.76], [-6.99, -4.89, 37.61], [-7.52, -6.62, 36.48], [-5.79, -6.27, 34.26], [-7.56, -6.62, 31.97], [-7.03, -4.89, 30.84], [-5.83, -6.2, 29.76], [-6.58, 1.7, 40.97], [-4.84, 2.05, 38.76], [-6.02, 3.43, 37.61], [-6.55, 1.7, 36.48], [-4.82, 2.05, 34.26], [-6.58, 1.71, 31.97], [-6.02, 3.44, 30.83], [-4.76, 1.91, 29.76], [-2.37, -5.58, 40.97], [-7.1, -0.03, 38.76], [-1.82, -3.85, 37.61], [-2.35, -5.58, 36.48], [-7.08, -0.03, 34.26], [-2.38, -5.57, 32.05], [-1.85, -3.85, 30.85], [-7.24, -0.06, 29.71], [-4.64, -7.66, 40.97], [-2.9, -7.32, 38.76], [-4.08, -5.93, 37.61], [-4.61, -7.66, 36.48], [-2.88, -7.31, 34.26], [-4.64, -7.69, 32.0], [-4.13, -5.93, 30.92], [-2.9, -7.2, 29.76], [-5.93, -1.42, 40.97], [-4.19, -1.07, 38.76], [-5.37, 0.31, 37.61], [-5.91, -1.42, 36.48], [-4.17, -1.07, 34.26], [-5.94, -1.44, 32.0], [-5.41, 0.29, 30.9], [-4.22, -0.97, 29.78], [-8.19, -3.5, 40.97], [-6.45, -3.16, 38.76], [-7.63, -1.77, 37.61], [-8.17, -3.5, 36.48], [-6.43, -3.15, 34.26], [-8.19, -3.5, 31.97], [-7.66, -1.77, 30.88], [-6.38, -3.26, 29.72]], "largest_force_eV_per_A": 0.011}, "notes_on_the_results": {"warnings": ["The Fermi level has reached r²SCAN's own conduction band, whose carriers hold it back, so the barriers are less sure. The edges are read just behind the relaxed atoms.", "The joined cell has rearranged, moving an atom of Zn in ZnO by 1.9 Å, and another search could end elsewhere.", "The crystals have begun to react or mix, and the values include that. These atoms have lost at least half of their shortest bonds to their own crystal, and are bonded to the other: 4 O of ZnO (from Zn to Ti) and 2 Zn of ZnO (from O to Ti)."]}, "run_times": ["structure search with the learned potential PET-MAD and D3 (240 atoms): 514 s on 16 vCPUs (Intel Xeon).", "r²SCAN+rVV10 potentials and edges of a bulk crystal in our DFT code (4 atoms): 4 s on 16 vCPUs (AMD EPYC).", "HSE06 band edges of a bulk crystal in our DFT code (4 atoms): 13 s on 16 vCPUs (Intel Xeon).", "r²SCAN+rVV10 relaxation of a slab in our DFT code, 3 runs (80 to 240 atoms): 35 to 725 s each on 16 vCPUs (AMD EPYC).", "r²SCAN+rVV10 single point of a slab in our DFT code (240 atoms): 279 s on 60 vCPUs (AMD EPYC).", "r²SCAN+rVV10 single point of a slab in our DFT code, 2 runs (80 to 160 atoms): 37 to 260 s each on 16 vCPUs (AMD EPYC, Intel Xeon)."]}